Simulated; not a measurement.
{"material": "I4₁md NbAs(101) on P-4m2 HgCdTe₂(001) [zincblende (100)]", "family": "metals on semiconductors and insulators", "design": {"substrate": "HgCdTe2", "film": "NbAs", "fit": 1}, "method": "One abrupt interface between two stoichiometric slabs in vacuum, at 0 K, with the film strained to the substrate. Indices are on the axes of each space group's standard setting. Each crystal was relaxed beforehand in r²SCAN+rVV10 in VASP. The learned potential PET-MAD ranked its faces and endings, and with D3 chose the arrangement, and but for magnetic metals and some other magnets set the film's thinning and inner displacements and each slab's far face, which DFT holds as they are. r²SCAN+rVV10 in our DFT code (PAW, 480 eV, dipole correction) relaxed up to 6 Å on each side of the interface, and the same atoms of each slab alone, for up to three pairs of endings. The values are those of the pair with the highest work of separation less the cost of its two cuts, which is the potential's less what the bare slabs gain in DFT. Band edges are those of the unstrained bulk crystals in HSE06, plus any spin–orbit shift from r²SCAN in VASP, lined up by the atoms' potentials in each slab's middle, and followed to the interface along any field there.", "check_against_measurements": {"summary": "The barriers were compared with published measurements on 249 pairs, whatever face was measured and with a pair's two barriers related by its measured gap, and were 0.45 eV off for electrons and 0.53 for holes (root mean square), with the largest misses on wide gaps. Their differences between two substrates under one metal beat predicting none, though for electrons only narrowly without the gaps of over 5 eV, but those between two metals on one substrate didn't: they were 0.44 eV off against 0.38, though 70% of those measured at 0.2 eV or more had the right sign. The works were compared with those of 62 pairs, mostly from liquid drops on ceramics or glass and then raised by 28% (the median by which the solid metals' calculated surface energies exceed their liquids' measured surface tensions), and were 0.76 J/m² too high on average, most of all on nitrides, SiC and diamond, and their differences were worse than predicting none (1.04 against 0.54 J/m²). The dipole is unchecked. Where two metals' barriers were calculated to differ by 0.65 eV or more, the measured difference was typically a third of that, so a ranking of metals is the calculation's, and may not hold in real contacts. The 25 electron barriers that were calculated at 0.6 eV or less, with 1.5 eV or more for holes, were 0.5 eV too low on average. About a fifth of the library was added after this comparison: most of its magnets, ordered alloys and semimetals, every crystal of over 24 atoms, and those with Pr, Nd or a noble gas. Eleven electron barriers with those metals, seven of them Cr's, were then 0.77 eV off, or 0.43 without Cr on BN, which was 2.2 eV too low. Three more were stopped unfinished.", "properties": {"electron barrier": {"bar": "missed, with an error in a change of substrate of 0.63 eV, against a bar of 0.40 and 1.31 for predicting no change", "least_change_taken_as_resolved": "0.65 eV"}, "hole barrier": {"bar": "missed, with an error in a change of substrate of 0.80 eV, against a bar of 0.40 and 1.71 for predicting no change", "least_change_taken_as_resolved": "0.8 eV"}}, "failed": {"a barrier's change between two metals on one substrate": "an error of 0.44 eV, against a bar of 0.40 and 0.38 for predicting no change", "work of separation": "an error in a change of 1.04 J/m², against a bar of 0.45 and 0.54 for predicting no change"}}, "warnings": ["HgCdTe₂'s bare levels, and so the dipole, are those of its partly filled plane, and may be far from a real surface's.", "Spin–orbit coupling may close or invert HgCdTe₂'s gap, which these edges don't allow for, so they may be out by a few tenths of an eV.", "HgCdTe₂ is a small ordered cell, which stands for a crystal whose mixed atoms are usually disordered. Its gap and band edges may differ from a random one's by a few tenths of an eV.", "Nothing tests whether the two crystals would react, or whether this interface could be grown. Other faces, endings or oxygen contents can give very different values."], "caution": "Some of these results are doubtful; see the notes after them.", "substrate": {"formula": "HgCdTe2", "space_group": "P-4m2", "lattice_lengths_A": [4.609, 4.609, 6.555], "face": "(001)", "cells_in_the_ending": 2, "outer_planes_before_relaxing": "Hg, Te₂ at 1.6 Å", "hse06_gap_eV": 0.43, "r2scan_rvv10_gap_without_spin_orbit_coupling_eV": 0.29, "spin_orbit_coupling_included": true, "bare_ionisation_energy_eV": 5.08, "bare_electron_affinity_eV": 4.64}, "film": {"formula": "NbAs", "space_group": "I4_1md", "lattice_lengths_A": [3.454, 3.454, 11.718], "face": "(101)", "cells_in_the_ending": 1, "outer_planes_before_relaxing": "As, Nb at 0.6 Å, Nb at 1.4 Å, As at 2.5 Å", "note": "The lattice lengths are the unstrained crystal's, and the bare levels the strained film's.", "bare_work_function_eV": 4.5}, "fit": "6 cells of NbAs(101) on 6 of HgCdTe₂(001), with [1-1-1] along [110], in 127.5 Å² and 192 atoms; the film is strained by +3.3% and −2.6% in the plane and +0.0% along its normal", "values": {"electron_barrier_eV": -0.02, "hole_barrier_eV": 0.45, "work_of_separation_J_per_m2": 1.33, "shortest_distance_across_A": 2.59, "interface_dipole_eV": -0.13}, "standard_errors": {"electron_barrier_eV": 0.2, "hole_barrier_eV": 0.2, "interface_dipole_eV": 0.2}, "definitions": {"electron_barrier_eV": "The substrate's conduction edge less the Fermi level.", "hole_barrier_eV": "The Fermi level less the substrate's valence edge.", "work_of_separation_J_per_m2": "The energy to part the interface into two relaxed slabs, with the film still strained.", "shortest_distance_across_A": "The shortest distance between an atom of the substrate and one of the film.", "interface_dipole_eV": "How far joining raises the film's levels against the substrate's, from where a common vacuum level puts them.", "standard_errors": "Rough allowances for tied endings, a field in a slab, charge in r²SCAN's bands or a semimetal's gap on the k-mesh. They aren't statistical, and leave out the method's own error."}, "search": ["the learned potential PET-MAD, with D3's dispersion, relaxed 32 placings of 2 pairs of endings, and has a work of separation of 1.45 J/m² for this one", "HgCdTe₂(001) is made neutral by a partly filled outer plane, and ends, before relaxing and in 2 cells of its face, in Hg, Te₂ at 1.6 Å", "NbAs ends, before relaxing and in one cell of its face, in As, Nb at 0.6 Å, Nb at 1.4 Å, As at 2.5 Å", "HgCdTe₂'s indices are on its ordered cell's axes, and its (001) is the (100) face of its parent zincblende"], "other_endings": ["in the same DFT with NbAs ending in As, As at 0.8 Å, Nb at 1.4 Å, Nb at 2.2 Å, which ranks 1.12 J/m² behind: electron barrier 0.06 eV, hole barrier 0.38 eV, dipole +0.64 eV and work of separation 0.42 J/m² (its joined cell's furthest atom, of Hg, moved 1.45 Å; less sure, for charge in r²SCAN's own bands, a rearranged joined cell and a rearranged bare slab)"], "bonding": "shortest distance across 2.59 Å (As–Te, the film's atom first); contacts within 1.17 times their covalent radii and 0.7 Å of both atoms' shortest: As–Te 1.6 per nm² at 2.59–2.61 Å, Nb–Te 10.2 per nm² at 2.76–3.20 Å, As–Cd 0.8 per nm² at 2.83 Å, Nb–Hg 5.5 per nm² at 2.86–3.07 Å", "structure": {"cell_A": [[4.609, 4.609, 0.0], [-13.827, 13.827, 0.0], [0.0, 0.0, 50.4]], "symbols": "Hg Te Te Cd Cd Te Te Hg Hg Te Te Cd Cd Te Te Hg Hg Te Te Cd Cd Te Te Hg Hg Te Te Cd Cd Te Te Hg Hg Te Te Cd Cd Te Te Hg Hg Te Te Cd Cd Te Te Hg Hg Te Te Cd Cd Te Te Hg Hg Te Te Cd Cd Te Te Hg Hg Te Te Cd Cd Te Te Hg Hg Te Te Cd Cd Te Te Hg Hg Te Te Cd Cd Te Te Hg Hg Te Te Cd Cd Te Te Hg As Nb Nb As As Nb Nb As As Nb Nb As As Nb Nb As As Nb Nb As As Nb Nb As As Nb Nb As As Nb Nb As As Nb Nb As As Nb Nb As As Nb Nb As As Nb Nb As As Nb Nb As As Nb Nb As As Nb Nb As As Nb Nb As As Nb Nb As As Nb Nb As As Nb Nb As As Nb Nb As As Nb Nb As As Nb Nb As As Nb Nb As As Nb Nb As", "substrate_atoms": 96, "positions_from_the_learned_potential_A": [[0.0, 0.0, 6.51], [0.0, 6.58, 6.62], [-0.0, 2.63, 6.63], [-11.52, 16.12, 8.32], [2.3, 6.9, 8.33], [2.32, 4.6, 9.96], [-2.32, 4.6, 9.96], [0.0, 0.0, 11.6], [-0.0, 4.61, 11.6], [-0.0, 6.91, 13.25], [-0.0, 2.3, 13.25], [2.3, 2.3, 14.88], [2.3, 6.91, 14.88], [2.3, 4.61, 16.51], [-2.3, 4.61, 16.51], [0.0, 0.0, 18.16], [-0.0, 4.61, 18.16], [-0.0, 6.91, 19.81], [-0.0, 2.3, 19.81], [2.3, 2.3, 21.44], [2.3, 6.91, 21.44], [2.3, 4.61, 23.07], [-2.3, 4.61, 23.07], [0.0, 0.0, 24.72], [-0.0, 4.61, 24.72], [-0.04, 6.99, 26.46], [0.3, 2.32, 26.38], [2.8, 3.37, 27.91], [2.49, 6.33, 27.56], [-1.01, 1.98, 30.36], [-2.57, 5.11, 30.26], [0.74, 4.78, 29.21], [-4.61, 4.61, 6.51], [-4.61, 11.19, 6.62], [-4.61, 7.24, 6.63], [-2.3, 6.91, 8.32], [-2.31, 11.51, 8.33], [-2.29, 9.21, 9.96], [-6.93, 9.21, 9.96], [-4.61, 4.61, 11.6], [-4.61, 9.22, 11.6], [-4.61, 11.52, 13.25], [-4.61, 6.91, 13.25], [-2.3, 6.91, 14.88], [-2.3, 11.52, 14.88], [-2.3, 9.22, 16.51], [-6.91, 9.22, 16.51], [-4.61, 4.61, 18.16], [-4.61, 9.22, 18.16], [-4.61, 11.52, 19.81], [-4.61, 6.91, 19.81], [-2.3, 6.91, 21.44], [-2.3, 11.52, 21.44], [-2.3, 9.22, 23.07], [-6.91, 9.22, 23.07], [-4.61, 4.61, 24.72], [-4.61, 9.22, 24.72], [-4.52, 11.48, 26.34], [-4.64, 6.85, 26.48], [-2.33, 7.09, 28.09], [-6.09, 6.27, 28.83], [-4.11, 8.39, 30.29], [-8.08, 8.32, 29.1], [-5.84, 11.21, 30.21], [-9.22, 9.22, 6.51], [-9.22, 15.8, 6.62], [-9.22, 11.85, 6.63], [-6.91, 11.51, 8.32], [-6.92, 16.12, 8.33], [-6.9, 13.82, 9.96], [-11.53, 13.82, 9.96], [-9.22, 9.22, 11.6], [-9.22, 13.83, 11.6], [-9.22, 16.13, 13.25], [-9.22, 11.52, 13.25], [-6.91, 11.52, 14.88], [-11.52, 11.52, 14.88], [-6.91, 13.83, 16.51], [-11.52, 13.83, 16.51], [-9.22, 9.22, 18.16], [-9.22, 13.83, 18.16], [-9.22, 16.13, 19.81], [-9.22, 11.52, 19.81], [-6.91, 11.52, 21.44], [-11.52, 11.52, 21.44], [-6.91, 13.83, 23.07], [-11.52, 13.83, 23.07], [-9.22, 9.22, 24.72], [-9.22, 13.83, 24.72], [-8.95, 16.15, 26.36], [-9.32, 11.53, 26.43], [-6.94, 11.08, 27.74], [-11.43, 11.84, 28.26], [-7.14, 14.22, 30.23], [-11.37, 14.61, 29.22], [-9.08, 17.25, 30.17], [0.6, 7.16, 43.89], [-0.96, 5.75, 42.55], [2.0, 5.7, 41.87], [-1.62, 3.49, 41.38], [0.04, 6.58, 40.42], [-1.99, 5.26, 39.38], [1.21, 5.23, 38.54], [-2.49, 3.05, 37.99], [-0.82, 6.08, 37.15], [-2.86, 4.81, 36.05], [0.33, 4.75, 35.22], [1.24, 7.2, 34.67], [-1.7, 5.61, 33.82], [2.41, 5.86, 32.78], [-0.47, 4.31, 31.9], [0.39, 6.75, 31.4], [-5.55, 5.63, 43.89], [-2.5, 8.82, 42.55], [-4.15, 4.16, 41.87], [-3.15, 6.56, 41.38], [-1.5, 9.65, 40.42], [-3.53, 8.33, 39.38], [-0.33, 8.3, 38.54], [-4.02, 6.13, 37.99], [-2.36, 9.15, 37.15], [-4.39, 7.87, 36.06], [-1.2, 7.82, 35.22], [-4.89, 5.64, 34.68], [-3.22, 8.68, 33.85], [-3.75, 4.36, 32.7], [-2.02, 7.4, 31.91], [-1.18, 9.84, 31.3], [-7.08, 8.7, 43.89], [-4.03, 11.89, 42.55], [-5.68, 7.23, 41.87], [-4.69, 9.63, 41.38], [-7.64, 8.12, 40.42], [-5.06, 11.41, 39.38], [-6.48, 6.76, 38.54], [-5.56, 9.2, 37.99], [-3.9, 12.22, 37.15], [-5.93, 10.95, 36.08], [-2.73, 10.89, 35.22], [-6.41, 8.72, 34.7], [-4.79, 11.8, 33.91], [-5.21, 7.4, 32.76], [-3.6, 10.49, 32.06], [-7.26, 8.3, 31.62], [-8.62, 11.77, 43.89], [-10.18, 10.36, 42.55], [-7.22, 10.3, 41.87], [-6.22, 12.71, 41.38], [-9.18, 11.19, 40.42], [-6.6, 14.48, 39.38], [-8.01, 9.83, 38.54], [-7.1, 12.27, 37.99], [-10.04, 10.69, 37.15], [-7.46, 14.03, 36.08], [-8.86, 9.37, 35.25], [-7.97, 11.81, 34.74], [-6.29, 14.84, 33.87], [-6.8, 10.53, 32.85], [-5.08, 13.55, 31.98], [-8.81, 11.31, 31.41], [-10.16, 14.85, 43.89], [-11.72, 13.43, 42.55], [-8.76, 13.38, 41.87], [-7.76, 15.78, 41.38], [-10.72, 14.26, 40.42], [-12.75, 12.94, 39.38], [-9.55, 12.91, 38.54], [-8.63, 15.34, 37.99], [-11.58, 13.76, 37.15], [-9.0, 17.09, 36.07], [-10.41, 12.43, 35.25], [-9.49, 14.84, 34.72], [-12.44, 13.27, 33.87], [-8.26, 13.51, 32.76], [-11.27, 11.9, 31.95], [-10.35, 14.33, 31.61], [2.13, 4.09, 43.89], [0.57, 2.67, 42.55], [-10.29, 16.45, 41.87], [-0.08, 0.42, 41.38], [1.57, 3.51, 40.42], [-0.46, 2.19, 39.38], [-11.08, 15.98, 38.54], [3.66, 4.59, 37.99], [0.71, 3.0, 37.15], [-1.33, 1.74, 36.06], [-11.95, 15.5, 35.22], [2.79, 4.11, 34.72], [-0.15, 2.55, 33.85], [-9.85, 16.59, 32.85], [1.07, 1.2, 31.96], [1.99, 3.59, 31.54]], "relaxed_positions_A": [[0.0, 0.0, 6.51], [0.0, 6.58, 6.62], [-0.0, 2.63, 6.63], [-11.52, 16.12, 8.32], [2.3, 6.9, 8.33], [2.32, 4.6, 9.96], [-2.32, 4.6, 9.96], [0.0, 0.0, 11.6], [0.0, 4.61, 11.6], [0.0, 6.91, 13.25], [0.0, 2.3, 13.25], [2.3, 2.3, 14.88], [2.3, 6.91, 14.88], [2.3, 4.61, 16.51], [-2.3, 4.61, 16.51], [0.0, 0.0, 18.16], [0.0, 4.61, 18.16], [0.0, 6.91, 19.81], [0.0, 2.3, 19.81], [2.3, 2.3, 21.44], [2.3, 6.91, 21.44], [2.3, 4.61, 23.07], [-2.3, 4.61, 23.07], [0.0, 0.0, 24.72], [0.0, 4.61, 24.72], [0.04, 6.91, 26.4], [0.32, 2.31, 26.36], [2.69, 3.38, 28.05], [2.52, 6.22, 27.54], [-1.11, 2.02, 30.36], [-2.65, 5.21, 30.25], [0.39, 4.89, 29.04], [-4.61, 4.61, 6.51], [-4.61, 11.19, 6.62], [-4.61, 7.24, 6.63], [-2.3, 6.91, 8.32], [-2.31, 11.51, 8.33], [-2.29, 9.21, 9.96], [-6.93, 9.21, 9.96], [-4.61, 4.61, 11.6], [-4.61, 9.22, 11.6], [-4.61, 11.52, 13.25], [-4.61, 6.91, 13.25], [-2.3, 6.91, 14.88], [-2.3, 11.52, 14.88], [-2.3, 9.22, 16.51], [-6.91, 9.22, 16.51], [-4.61, 4.61, 18.16], [-4.61, 9.22, 18.16], [-4.61, 11.52, 19.81], [-4.61, 6.91, 19.81], [-2.3, 6.91, 21.44], [-2.3, 11.52, 21.44], [-2.3, 9.22, 23.07], [-6.91, 9.22, 23.07], [-4.61, 4.61, 24.72], [-4.61, 9.22, 24.72], [-4.53, 11.5, 26.3], [-4.64, 6.9, 26.4], [-2.35, 7.89, 27.77], [-6.23, 5.78, 28.62], [-4.2, 8.37, 30.34], [-7.99, 8.19, 29.14], [-5.84, 11.22, 30.23], [-9.22, 9.22, 6.51], [-9.22, 15.8, 6.62], [-9.22, 11.85, 6.63], [-6.91, 11.51, 8.32], [-6.92, 16.12, 8.33], [-6.9, 13.82, 9.96], [-11.53, 13.82, 9.96], [-9.22, 9.22, 11.6], [-9.22, 13.83, 11.6], [-9.22, 16.13, 13.25], [-9.22, 11.52, 13.25], [-6.91, 11.52, 14.88], [-11.52, 11.52, 14.88], [-6.91, 13.83, 16.51], [-11.52, 13.83, 16.51], [-9.22, 9.22, 18.16], [-9.22, 13.83, 18.16], [-9.22, 16.13, 19.81], [-9.22, 11.52, 19.81], [-6.91, 11.52, 21.44], [-11.52, 11.52, 21.44], [-6.91, 13.83, 23.07], [-11.52, 13.83, 23.07], [-9.22, 9.22, 24.72], [-9.22, 13.83, 24.72], [-9.05, 16.15, 26.37], [-9.26, 11.51, 26.41], [-6.91, 10.92, 27.75], [-11.44, 11.75, 28.15], [-7.22, 14.25, 30.25], [-11.32, 14.51, 29.21], [-9.1, 17.33, 30.23], [0.55, 7.2, 43.91], [-1.0, 5.78, 42.58], [1.96, 5.73, 41.9], [-1.66, 3.52, 41.4], [-0.0, 6.61, 40.45], [-2.04, 5.29, 39.41], [1.16, 5.26, 38.56], [-2.53, 3.09, 38.02], [-0.87, 6.11, 37.18], [-2.89, 4.83, 36.07], [0.29, 4.79, 35.24], [1.21, 7.24, 34.68], [-1.73, 5.64, 33.84], [2.39, 5.87, 32.78], [-0.53, 4.34, 31.88], [0.34, 6.8, 31.4], [-5.59, 5.66, 43.91], [-2.54, 8.85, 42.58], [-4.19, 4.19, 41.9], [-3.2, 6.59, 41.4], [-1.54, 9.69, 40.45], [-3.57, 8.37, 39.41], [-0.37, 8.33, 38.56], [-4.07, 6.16, 38.02], [-2.4, 9.18, 37.18], [-4.43, 7.9, 36.08], [-1.23, 7.85, 35.24], [-4.93, 5.68, 34.72], [-3.24, 8.72, 33.88], [-3.76, 4.4, 32.74], [-2.07, 7.42, 31.94], [-1.19, 9.89, 31.37], [-7.13, 8.73, 43.91], [-4.08, 11.92, 42.58], [-5.73, 7.26, 41.9], [-4.73, 9.67, 41.4], [-7.69, 8.15, 40.45], [-5.11, 11.44, 39.41], [-6.52, 6.79, 38.56], [-5.6, 9.23, 38.02], [-3.94, 12.25, 37.18], [-5.97, 10.98, 36.09], [-2.77, 10.94, 35.25], [-6.46, 8.77, 34.73], [-4.82, 11.82, 33.91], [-5.25, 7.43, 32.82], [-3.61, 10.51, 32.05], [-7.29, 8.34, 31.63], [-8.66, 11.8, 43.91], [-10.22, 10.39, 42.58], [-7.26, 10.34, 41.9], [-6.27, 12.74, 41.4], [-9.22, 11.22, 40.45], [-6.64, 14.51, 39.41], [-8.05, 9.87, 38.56], [-7.14, 12.3, 38.02], [-10.08, 10.72, 37.18], [-7.5, 14.05, 36.1], [-8.91, 9.4, 35.26], [-8.02, 11.85, 34.76], [-6.33, 14.87, 33.88], [-6.84, 10.56, 32.87], [-5.11, 13.59, 32.0], [-8.83, 11.38, 31.38], [-10.2, 14.88, 43.91], [-11.76, 13.46, 42.58], [-8.8, 13.41, 41.9], [-7.8, 15.81, 41.4], [-10.76, 14.3, 40.45], [-12.79, 12.98, 39.41], [-9.59, 12.94, 38.56], [-8.68, 15.38, 38.02], [-11.62, 13.79, 37.18], [-9.04, 17.11, 36.08], [-10.47, 12.46, 35.25], [-9.54, 14.88, 34.73], [-12.5, 13.31, 33.86], [-8.31, 13.54, 32.79], [-11.3, 11.92, 31.96], [-10.42, 14.37, 31.65], [2.09, 4.12, 43.91], [0.53, 2.71, 42.58], [-10.33, 16.48, 41.9], [-0.12, 0.45, 41.4], [1.53, 3.54, 40.45], [-0.5, 2.22, 39.41], [-11.13, 16.01, 38.56], [3.62, 4.62, 38.02], [0.67, 3.04, 37.18], [-1.36, 1.76, 36.07], [-12.0, 15.53, 35.24], [2.74, 4.16, 34.74], [-0.2, 2.6, 33.85], [-9.92, 16.63, 32.88], [1.0, 1.27, 31.97], [1.96, 3.66, 31.44]], "largest_force_eV_per_A": 0.06}, "notes_on_the_results": {"known_limit": "Under HgCdTe₂(001), the ordered cell's planes have unlike shares of its two mixed elements, where a random alloy's are alike. So the bare levels and the values there belong to that ordering and ending, and needn't be the alloy's. The crystals have begun to react or mix, which the values include, where atoms have lost at least half of their shortest bonds to their own crystal and are bonded to the other: 1 Cd of HgCdTe₂ (from Te to As). Against measurements of liquid metals on crystals with a gap, this method's works of separation did worse than predicting no change. They are those of ideal, clean faces, and can be many times the measured ones, above all on diamond, SiC and nitrides. ", "warnings": ["The Fermi level has reached r²SCAN's own conduction band, whose carriers hold it back, so the barriers are less sure. The edges are read just behind the relaxed atoms.", "A negative barrier's size isn't reliable, since the edges were corrected after the charge had settled, and the k-mesh misses the band's extremum. It means that there is little or no barrier, and that the other is about the gap.", "The joined cell has rearranged, moving an atom of Hg in HgCdTe₂ by 3.7 Å, and another search could end elsewhere.", "Alone, the slab of HgCdTe₂ has rearranged, moving an atom of Hg by 1.5 Å. Its bare levels are that slab's, and the work is measured against it."]}, "run_times": ["structure search with the learned potential PET-MAD and D3 (192 atoms): 536 s on 16 vCPUs (AMD EPYC).", "r²SCAN+rVV10 potentials and edges of a bulk crystal in our DFT code (4 atoms): 4 s on 16 vCPUs (AMD EPYC).", "HSE06 band edges of a bulk crystal in our DFT code (4 atoms): 8 s on 16 vCPUs (AMD EPYC).", "r²SCAN+rVV10 relaxation of a slab in our DFT code, 2 runs (192 atoms): 1,539 to 2,074 s each on 60 vCPUs (AMD EPYC, Intel Xeon).", "r²SCAN+rVV10 single point of a slab in our DFT code, 2 runs (192 atoms): 581 to 604 s each on 60 vCPUs (AMD EPYC).", "r²SCAN+rVV10 relaxation of a slab in our DFT code, 3 runs (96 atoms): 263 to 350 s each on 16 vCPUs (AMD EPYC, Intel Xeon).", "r²SCAN+rVV10 single point of a slab in our DFT code, 3 runs (96 atoms): 101 to 464 s each on 16 vCPUs (AMD EPYC, Intel Xeon)."]}